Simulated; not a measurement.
{"formula": "CaB2S4", "space_group": "Cccm", "property": "band gap", "method": {"name": "HSE06, without phonons or spin–orbit coupling, but for the values that name the coupling", "program": "dft", "known_error": "In our tests on 150 semiconductors to which it gave 1 to 4 eV, HSE06 missed the measured gap by 0.3 eV on average, and was up to about 1 eV too narrow in ionic ones."}, "notes": ["Coordinates of k are in the reciprocal axes of the conventional cell."], "structure": {"cell": {"a": 5.179, "b": 9.852, "c": 9.879}, "sites": [["Ca", "4a", 0, 0, 0.25], ["B", "8l", 0.0004, 0.2549, 0], ["S", "8k", 0.25, 0.25, 0.1454], ["S", "8l", 0.2427, 0.8955, 0]], "relaxed_in": "r²SCAN", "starting_structure": "a guess, made by putting other elements into another crystal's structure, and relaxing or resizing it with learned potentials"}, "values": {"band_gap_eV": 3.26, "gap_type": "indirect", "valence_top_at": "Γ", "conduction_bottom_at": "zone-boundary point k = (0, 1, 0)", "least_direct_gap_eV": 3.3, "least_direct_gap_at": "zone-boundary point k = (0, 1, 0)", "band_gap_with_spin_orbit_eV": 3.26}, "ground_state": {"method": "r²SCAN", "program": "dft", "energy_above_hull_meV_per_atom": 0, "band_gap_eV": 2.5, "magnetic_order": "none"}, "notes_on_the_results": {"notes": ["Spin–orbit coupling doesn't change the gap in r²SCAN on this structure, and so is taken not to change HSE06's."]}, "run_times": {"this_property": ["HSE06 single point with band energies (14 atoms, 75 k-points, bands at 2 k-points): 20 s on 16 vCPUs (AMD EPYC).", "r²SCAN+SOC single point with band energies (14 atoms, 48 k-points, with a search for the band edges over many further k-points): 13 s on 16 vCPUs (AMD EPYC).", "Together these used 8.8 vCPU-minutes.", "Of these, the runs added for a study of the band edges with spin–orbit coupling (methods run: r²SCAN+SOC) used 3.5 vCPU-minutes.", "A calculation may also rest on runs that weren't added for it."]}}